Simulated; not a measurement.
{"formula": "Y2Ni2Ir5", "space_group": "R-3m", "property": "orbital make-up of the electronic states", "method": {"name": "r²SCAN, with Löwdin's projections of the states", "program": "our DFT code", "known_error": "In our tests on 61 crystals, our DFT code and VASP agreed within 0.05 eV on a centre and 1 point on a share nine times in ten, but another choice of orbitals often changes a share by 10 to 60% of itself, and typically moves a centre by 0.1 eV, or by 0.3 for an early metal's d and 0.7 for a metal's p."}, "notes": ["Our DFT code projects the states on free atoms' orbitals, made orthogonal by Löwdin's method, and our own script averages over energy, so counts and shares are approximate.", "A shell's centre is the mean energy of the middle 80% of its filled states, over all its element's atoms, and its marks are the means around their 10% and 90% points. Its count includes its share of the bonds, so a formally empty shell has one too.", "Energies are from the Fermi level, and states are counted down to −12 eV, or −17 for Y 4d. A shell may have gaps between its marks, so its centre is a mean and needn't be a level. Weight in a distant band can pull a mark far out, and the centre too.", "Densities of states are of both spins, and are converged to about 5%, except beside narrow peaks and in dips. Those at the Fermi level are averaged over about 0.1 eV, so beside a steep edge they take in its tail.", "The rest of the states lies in shells that aren't named, such as most elements' outer s, or in no orbital, as between the atoms. Most metals' empty p shells aren't projected on, so their neighbours' counts and shares take in part of that weight.", "The d shell of Y is wide enough to take in part of the neighbours' states, so its weight in the filled states and at the Fermi level can be too high.", "These states are calculated without spin–orbit coupling, which would split Ir 5d."], "structure": {"cell": {"a": 5.237, "c": 37.224}, "sites": [["Y", "6c", 0, 0, 0.3523], ["Y", "6c", 0, 0, 0.4498], ["Ni", "6c", 0, 0, 0.1125], ["Ni", "6c", 0, 0, 0.2205], ["Ir", "3a", 0, 0, 0], ["Ir", "9d", 0.5, 0, 0.5], ["Ir", "18h", 0.1655, 0.8345, 0.7257]], "relaxed_in": "r²SCAN", "starting_structure": "a guess, made by putting other elements into another crystal's structure, and relaxing or resizing it with learned potentials"}, "values": {"filled_shells": {"Y 4d": {"electrons_per_atom": 2.1, "centre_eV": -2.95, "lower_mark_eV": -5.6, "upper_mark_eV": -0.8}, "Ni 3d": {"electrons_per_atom": 8.8, "centre_eV": -1.96, "lower_mark_eV": -4.1, "upper_mark_eV": -0.7}, "Ir 5d": {"electrons_per_atom": 8.0, "centre_eV": -3.25, "lower_mark_eV": -5.6, "upper_mark_eV": -0.7}}, "states_at_the_fermi_level_per_eV_per_atom": 0.87, "mean_states_per_eV_per_atom_in_ranges_from_the_fermi_level": {"−1.5 to 0 eV": 1.38, "−0.3 to 0 eV": 0.84, "0 to 0.3 eV": 0.69, "0 to 1.5 eV": 0.66}, "shares_at_the_fermi_level_percent": {"Ir 5d": 64, "Ni 3d": 22, "Y 4d": 7, "the rest": 7}, "states_at_the_fermi_level_per_eV_per_atom_of_its_element": {"Y 4d": 0.27, "Ni 3d": 0.86, "Ir 5d": 1.0}}, "ground_state": {"method": "r²SCAN", "program": "our DFT code", "energy_above_hull_meV_per_atom": 0, "magnetic_order": "none"}, "notes_on_the_results": {"notes": ["Within 1.5 eV of the Fermi level the density of states, per eV and atom and averaged over about 0.1 eV, is highest (2.36) at −1.15 eV. It stays above half of that from −1.78 to −0.58 eV, which reaches beyond those 1.5 eV. Within 1.5 eV of the Fermi level it is lowest (0.41) at +1.30 eV."]}, "run_times": {"this_property": ["Our DFT code, r²SCAN single point with density of states (18 atoms, 8×8×8 k-mesh, 15×15×15 k-mesh for the density of states): 2.8 min on 16 vCPUs (Intel Xeon)."]}}